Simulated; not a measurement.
{"material": "P-3m1 SrMg₂Sb₂(0001) on Pnma MoO₃(100)", "family": "junctions of semiconductors and insulators", "design": {"substrate": "MoO3", "film": "SrMg2Sb2", "fit": 1}, "method": "One abrupt interface between two stoichiometric slabs in vacuum, at 0 K, with the film strained to the substrate. Indices are on the axes of each space group's standard setting. Each crystal was relaxed beforehand in r²SCAN+rVV10 in VASP. The learned potential PET-MAD ranked its faces and endings, and with D3 chose the arrangement, and but for magnetic metals and some other magnets set the film's thinning and inner displacements and each slab's far face, which DFT holds as they are. r²SCAN+rVV10 in our DFT code (PAW, 480 eV, dipole correction) relaxed up to 6 Å on each side of the interface, and the same atoms of each slab alone, for up to three pairs of endings. The values are those of the pair with the highest work of separation less the cost of its two cuts, which is the potential's less what the bare slabs gain in DFT. Band edges are those of the unstrained bulk crystals in HSE06, plus any spin–orbit shift from r²SCAN in VASP, lined up by the atoms' potentials in each slab's middle, and followed to the interface along any field there.", "check_against_measurements": {"summary": "The valence offsets were compared with published measurements on 103 pairs, whatever face was measured, and the conduction offsets on 40, many of them derived from measured gaps. They were 0.91 and 0.93 eV off (root mean square). Half of the valence offsets were within 0.38 eV, but 19 missed by over 1 eV, and the worst by 3.9 eV. Sorted afterwards, those with a face that is said to be made neutral by a partly filled plane, or with a warning of a field, did no better than predicting no change, and those with a gap of over 6 eV were about 1.2 eV off. The work and the dipole are unchecked. About a fifth of the library was added after this comparison: most of its magnets, ordered alloys and semimetals, every crystal of over 24 atoms, and those with Pr, Nd or a noble gas.", "properties": {"valence offset": {"bar": "missed, with a mean error in a change of 0.92 eV, against a bar of 0.35 and 1.76 for predicting no change", "least_change_taken_as_resolved": "0.95 eV"}, "conduction offset": {"bar": "missed, with a mean error in a change of 0.70 eV, against a bar of 0.35 and 1.42 for predicting no change", "least_change_taken_as_resolved": "0.95 eV"}}}, "warnings": ["Nothing tests how far the two crystals would react in time, or whether this interface could be grown. Other faces, endings or oxygen contents can give very different values."], "caution": "Some of these results are doubtful; see the notes after them.", "substrate": {"formula": "MoO3", "space_group": "Pnma", "lattice_lengths_A": [13.616, 3.687, 3.901], "face": "(100)", "cells_in_the_ending": 1, "outer_planes_before_relaxing": "O, MoO at 1.8 Å, O at 2.2 Å", "on_the_relaxed_bare_face": "each element's outermost atom lies at a depth of 0.0 Å for O and 1.7 Å for Mo", "hse06_gap_eV": 3.2, "r2scan_rvv10_gap_without_spin_orbit_coupling_eV": 2.25, "spin_orbit_coupling_included": true, "bare_ionisation_energy_eV": 9.57, "bare_electron_affinity_eV": 6.37}, "film": {"formula": "SrMg2Sb2", "space_group": "P-3m1", "lattice_lengths_A": [4.714, 4.714, 7.824], "face": "(0001)", "cells_in_the_ending": 1, "outer_planes_before_relaxing": "Mg, Sb at 0.9 Å, Sr at 2.9 Å", "on_the_relaxed_bare_face": "each element's outermost atom lies at a depth of 0.0 Å for Mg, 0.6 Å for Sb and 2.7 Å for Sr", "note": "The lattice lengths are the unstrained crystal's, and the bare levels the strained film's.", "hse06_gap_eV": 1.29, "r2scan_rvv10_gap_without_spin_orbit_coupling_eV": 1.3, "spin_orbit_coupling_included": true, "bare_ionisation_energy_eV": 4.06, "bare_electron_affinity_eV": 2.76}, "fit": "3 cells of SrMg₂Sb₂(0001) on 4 of MoO₃(100), with [01-10] along [001], in 57.5 Å² and 141 atoms; the film is strained by +4.3% and −4.4% in the plane and +0.4% along its normal", "values": {"valence_offset_eV": 3.02, "conduction_offset_eV": 1.11, "work_of_separation_J_per_m2": 1.01, "shortest_distance_across_A": 1.97, "interface_dipole_eV": -2.49, "alignment": "staggered (type II), with the lower conduction edge in MoO₃ and the higher valence edge in SrMg₂Sb₂"}, "standard_errors": {"valence_offset_eV": 0.2, "conduction_offset_eV": 0.2, "interface_dipole_eV": 0.2}, "definitions": {"valence_offset_eV": "The film's valence edge less the substrate's.", "conduction_offset_eV": "The film's conduction edge less the substrate's.", "work_of_separation_J_per_m2": "The energy to part the interface into two relaxed slabs, with the film still strained.", "shortest_distance_across_A": "The shortest distance between an atom of the substrate and one of the film.", "interface_dipole_eV": "How far joining raises the film's levels against the substrate's, from where a common vacuum level puts them.", "standard_errors": "Rough allowances for tied endings, a field in a slab, charge in r²SCAN's bands or a semimetal's gap on the k-mesh. They aren't statistical, and leave out the method's own error."}, "search": ["the learned potential PET-MAD, with D3's dispersion, relaxed 32 placings, and has a work of separation of 1.17 J/m² for this one", "MoO₃ ends, before relaxing and in one cell of its face, in O, MoO at 1.8 Å, O at 2.2 Å", "SrMg₂Sb₂ ends, before relaxing and in one cell of its face, in Mg, Sb at 0.9 Å, Sr at 2.9 Å"], "other_endings": [], "bonding": "shortest distance across 1.97 Å (Mg–O, the film's atom first); contacts within 1.17 times their covalent radii and 0.7 Å of both atoms' shortest: Mg–O 7.0 per nm² at 1.97–2.06 Å", "structure": {"cell_A": [[0.0, 7.803, 0.0], [-7.374, -3.901, 0.0], [0.0, 0.0, 57.6]], "symbols": "O Mo O O O O Mo O O Mo O O O O Mo O O Mo O O O O Mo O O Mo O O O O Mo O O Mo O O O O Mo O O Mo O O O O Mo O O Mo O O O O Mo O O Mo O O O O Mo O O Mo O O O O Mo O O Mo O O O O Mo O O Mo O O O O Mo O O Mo O O O O Mo O Mg Sb Sr Sb Mg Mg Sb Sr Sb Mg Mg Sb Sr Sb Mg Mg Sb Sr Sb Mg Mg Sb Sr Sb Mg Mg Sb Sr Sb Mg Mg Sb Sr Sb Mg Mg Sb Sr Sb Mg Mg Sb Sr Sb Mg", "substrate_atoms": 96, "positions_from_the_learned_potential_A": [[-2.77, 0.11, 7.26], [-2.77, 0.28, 8.92], [-2.77, 2.02, 9.14], [-0.93, -0.02, 9.46], [-2.77, 3.9, 11.3], [-0.93, 1.88, 11.6], [-0.92, 3.61, 11.83], [-0.92, 3.77, 13.49], [-2.77, 1.82, 14.09], [-2.77, 1.65, 15.75], [-2.77, 3.82, 15.97], [-0.92, 1.95, 16.28], [-2.77, 1.95, 18.1], [-0.92, 0.08, 18.41], [-0.92, 2.25, 18.63], [-0.92, 2.08, 20.3], [-2.77, 0.13, 20.89], [-2.76, 0.29, 22.54], [-2.76, 2.02, 22.81], [-0.92, -0.0, 23.21], [-2.73, 3.9, 25.1], [-0.92, 1.88, 25.26], [-0.87, 3.61, 25.44], [-0.5, 3.76, 27.12], [-2.77, 4.01, 7.26], [-2.77, 4.18, 8.92], [-2.77, 5.92, 9.14], [-0.93, 3.89, 9.46], [-2.77, 0.0, 11.3], [-0.93, 5.78, 11.6], [-0.92, -0.29, 11.83], [-0.92, -0.13, 13.49], [-2.77, 5.72, 14.09], [-2.77, 5.55, 15.75], [-2.77, -0.08, 15.97], [-0.92, 5.85, 16.28], [-2.77, 5.85, 18.1], [-0.92, 3.98, 18.41], [-0.92, 6.15, 18.63], [-0.92, 5.99, 20.3], [-2.77, 4.04, 20.89], [-2.77, 4.19, 22.54], [-2.77, 5.92, 22.81], [-0.94, 3.91, 23.16], [-2.8, -0.01, 25.1], [-0.91, 5.8, 25.37], [-0.93, -0.27, 25.49], [-1.02, -0.01, 27.2], [-6.45, 4.01, 7.26], [-6.45, 4.18, 8.92], [-6.46, -1.89, 9.14], [-4.61, 3.89, 9.46], [-6.46, 0.0, 11.3], [-4.61, -2.02, 11.6], [-4.61, -0.29, 11.83], [-4.61, -0.13, 13.49], [-6.45, -2.08, 14.09], [-6.45, -2.25, 15.75], [-6.45, -0.08, 15.97], [-4.61, -1.95, 16.28], [-6.45, -1.95, 18.1], [-4.61, 3.98, 18.41], [-4.61, -1.65, 18.63], [-4.61, -1.82, 20.3], [-6.45, 4.04, 20.89], [-6.45, 4.18, 22.55], [-6.45, -1.89, 22.79], [-4.6, 3.9, 23.21], [-6.45, 0.02, 24.82], [-4.61, -2.02, 25.27], [-4.65, -0.29, 25.43], [-5.03, -0.13, 27.12], [-6.45, 0.11, 7.26], [-6.45, 0.28, 8.92], [-6.46, 2.02, 9.14], [-4.61, -0.02, 9.46], [-6.46, 3.9, 11.3], [-4.61, 1.88, 11.6], [-4.61, 3.61, 11.83], [-4.61, 3.77, 13.49], [-6.45, 1.82, 14.09], [-6.45, 1.65, 15.75], [-6.45, 3.82, 15.97], [-4.61, 1.95, 16.28], [-6.45, 1.95, 18.1], [-4.61, 0.08, 18.41], [-4.61, 2.25, 18.63], [-4.61, 2.08, 20.3], [-6.45, 0.13, 20.89], [-6.45, 0.29, 22.55], [-6.45, 2.03, 22.8], [-4.59, 0.01, 23.16], [-6.45, 3.89, 25.1], [-4.61, 1.9, 25.36], [-4.59, 3.63, 25.49], [-4.5, 3.88, 27.2], [-6.44, -2.66, 50.34], [-3.98, 3.91, 49.77], [-6.43, 2.6, 47.65], [-6.43, -2.56, 45.65], [-3.98, 4.0, 44.74], [-6.43, -2.62, 42.75], [-3.98, 3.94, 41.85], [-6.43, 2.64, 39.82], [-6.43, -2.56, 37.79], [-3.98, 4.0, 36.89], [-6.43, -2.62, 34.9], [-3.98, 3.94, 33.99], [-6.44, 2.65, 31.86], [-6.44, -2.4, 30.08], [-4.03, 4.1, 29.12], [-1.52, 5.14, 50.34], [-6.44, 0.01, 49.77], [-1.52, 2.6, 47.65], [-1.52, 5.24, 45.65], [-6.43, 0.1, 44.74], [-1.52, 5.19, 42.75], [-6.44, 0.04, 41.85], [-1.52, 2.64, 39.82], [-1.52, 5.24, 37.79], [-6.43, 0.1, 36.89], [-1.52, 5.19, 34.9], [-6.44, 0.04, 33.99], [-1.53, 2.68, 31.92], [-1.52, 5.32, 30.01], [-6.44, 0.05, 28.64], [-3.98, 1.24, 50.34], [-1.52, 0.01, 49.77], [-3.97, -1.3, 47.65], [-3.98, 1.34, 45.65], [-1.52, 0.1, 44.74], [-3.98, 1.29, 42.75], [-1.52, 0.04, 41.85], [-3.98, -1.26, 39.82], [-3.98, 1.34, 37.79], [-1.52, 0.1, 36.89], [-3.98, 1.29, 34.9], [-1.52, 0.04, 33.99], [-3.96, -1.22, 31.92], [-3.98, 1.42, 30.01], [-1.46, 0.19, 29.12]], "relaxed_positions_A": [[-2.77, 0.11, 7.26], [-2.77, 0.28, 8.92], [-2.77, 2.02, 9.14], [-0.93, -0.02, 9.46], [-2.77, 3.9, 11.3], [-0.93, 1.88, 11.6], [-0.92, 3.61, 11.83], [-0.92, 3.77, 13.49], [-2.77, 1.82, 14.09], [-2.77, 1.65, 15.75], [-2.77, 3.82, 15.97], [-0.92, 1.95, 16.28], [-2.77, 1.95, 18.1], [-0.92, 0.08, 18.41], [-0.92, 2.25, 18.63], [-0.92, 2.08, 20.3], [-2.77, 0.13, 20.89], [-2.76, 0.29, 22.56], [-2.75, 2.04, 22.77], [-0.91, 0.04, 23.15], [-2.74, 3.87, 24.94], [-0.93, 1.92, 25.27], [-0.87, 3.7, 25.41], [-0.5, 3.82, 27.1], [-2.77, 4.01, 7.26], [-2.77, 4.18, 8.92], [-2.77, 5.92, 9.14], [-0.93, 3.89, 9.46], [-2.77, 0.0, 11.3], [-0.93, 5.78, 11.6], [-0.92, -0.29, 11.83], [-0.92, -0.13, 13.49], [-2.77, 5.72, 14.09], [-2.77, 5.55, 15.75], [-2.77, -0.08, 15.97], [-0.92, 5.85, 16.28], [-2.77, 5.85, 18.1], [-0.92, 3.98, 18.41], [-0.92, 6.15, 18.63], [-0.92, 5.99, 20.3], [-2.77, 4.04, 20.89], [-2.76, 4.19, 22.56], [-2.76, 5.94, 22.77], [-0.92, 3.95, 23.13], [-2.78, -0.02, 24.92], [-0.93, 5.83, 25.32], [-0.93, -0.19, 25.42], [-1.04, 0.0, 27.13], [-6.45, 4.01, 7.26], [-6.45, 4.18, 8.92], [-6.46, -1.89, 9.14], [-4.61, 3.89, 9.46], [-6.46, 0.0, 11.3], [-4.61, -2.02, 11.6], [-4.61, -0.29, 11.83], [-4.61, -0.13, 13.49], [-6.45, -2.08, 14.09], [-6.45, -2.25, 15.75], [-6.45, -0.08, 15.97], [-4.61, -1.95, 16.28], [-6.45, -1.95, 18.1], [-4.61, 3.98, 18.41], [-4.61, -1.65, 18.63], [-4.61, -1.82, 20.3], [-6.45, 4.04, 20.89], [-6.45, 4.19, 22.56], [-6.44, -1.87, 22.76], [-4.6, 3.93, 23.15], [-6.44, -0.02, 24.79], [-4.59, -1.99, 25.22], [-4.63, -0.22, 25.38], [-4.98, -0.14, 27.08], [-6.45, 0.11, 7.26], [-6.45, 0.28, 8.92], [-6.46, 2.02, 9.14], [-4.61, -0.02, 9.46], [-6.46, 3.9, 11.3], [-4.61, 1.88, 11.6], [-4.61, 3.61, 11.83], [-4.61, 3.77, 13.49], [-6.45, 1.82, 14.09], [-6.45, 1.65, 15.75], [-6.45, 3.82, 15.97], [-4.61, 1.95, 16.28], [-6.45, 1.95, 18.1], [-4.61, 0.08, 18.41], [-4.61, 2.25, 18.63], [-4.61, 2.08, 20.3], [-6.45, 0.13, 20.89], [-6.45, 0.3, 22.55], [-6.45, 2.05, 22.76], [-4.6, 0.06, 23.12], [-6.45, 3.87, 24.94], [-4.6, 1.92, 25.34], [-4.59, 3.7, 25.42], [-4.52, 3.93, 27.14], [-6.55, -2.69, 50.4], [-4.09, 3.88, 49.84], [-6.54, 2.57, 47.72], [-6.54, -2.6, 45.72], [-4.09, 3.96, 44.81], [-6.54, -2.65, 42.82], [-4.09, 3.91, 41.91], [-6.54, 2.61, 39.89], [-6.54, -2.6, 37.86], [-4.09, 3.96, 36.96], [-6.54, -2.65, 34.96], [-4.09, 3.91, 34.06], [-6.54, 2.62, 31.94], [-6.54, -2.42, 30.05], [-4.08, 4.09, 29.05], [-1.63, 5.11, 50.4], [-6.55, -0.02, 49.84], [-1.62, 2.57, 47.72], [-1.63, 5.21, 45.72], [-6.54, 0.06, 44.81], [-1.63, 5.15, 42.82], [-6.54, 0.01, 41.91], [-1.63, 2.61, 39.89], [-1.63, 5.21, 37.86], [-6.54, 0.06, 36.96], [-1.63, 5.15, 34.96], [-6.54, 0.01, 34.06], [-1.65, 2.66, 32.01], [-1.65, 5.31, 29.99], [-6.4, 0.01, 28.54], [-4.09, 1.21, 50.4], [-1.63, -0.02, 49.84], [-4.08, -1.33, 47.72], [-4.09, 1.31, 45.72], [-1.63, 0.06, 44.81], [-4.09, 1.25, 42.82], [-1.63, 0.01, 41.91], [-4.09, -1.29, 39.89], [-4.09, 1.31, 37.86], [-1.63, 0.06, 36.96], [-4.09, 1.25, 34.96], [-1.63, 0.01, 34.06], [-4.09, -1.24, 32.03], [-4.07, 1.38, 29.97], [-1.53, 0.19, 29.03]], "largest_force_eV_per_A": 0.065}, "notes_on_the_results": {"warnings": ["In r²SCAN's narrower gaps the two crystals' bands overlap, so charge that passes between them may make the offsets too small."]}, "run_times": ["structure search with the learned potential PET-MAD and D3 (141 atoms): 384 s on 16 vCPUs (AMD EPYC).", "r²SCAN+rVV10 potentials and edges of a bulk crystal in our DFT code, 2 runs (5 to 16 atoms): 6 s each on 16 vCPUs (AMD EPYC).", "HSE06 band edges of a bulk crystal in our DFT code, 2 runs (5 to 16 atoms): 12 to 13 s each on 16 vCPUs (AMD EPYC, Intel Xeon).", "r²SCAN+rVV10 relaxation of a slab in our DFT code, 3 runs (45 to 141 atoms): 17 to 356 s each on 16 vCPUs (AMD EPYC).", "r²SCAN+rVV10 single point of a slab in our DFT code, 3 runs (45 to 141 atoms): 38 to 265 s each on 16 vCPUs (AMD EPYC, Intel Xeon)."]}